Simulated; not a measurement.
{"series": "Pairs of Zn on a site of Ga with a defect on a site of Ga in zinc-blende GaAs, at the charge 0", "what_changes": "the partner", "about": "These values are gathered from the members' own records, and the series may have further members that aren't given here. A pair of members is compared in the methods that have both. The methods disagree on it if two put it in opposite orders, each by more than any stated margin, and it's otherwise too close to tell if one is within that margin. Signs are counted likewise. A percentage is null where the mean size is within the margin. Agreement between methods doesn't show that they're right.", "quantities": [{"quantity": "the relaxation volume, in Å³", "methods_and_checks": ["Plane-wave PAW DFT, from supercells' stresses, with each method on its own lattice. Against measurements, and as a share of their mean size, HSE06 missed the volumes of 12 dopants in Si, Ge, GaAs and diamond by 20% on average, the pressure shifts of 16 levels in Si, Ge, GaAs and InP by 19%, and the traceless dipoles of 6 defects in Si and diamond by 26%, with every clear sign right. Most of those levels' shifts are largely the band's own. No other host was checked, and so no oxide or nitride."], "members": [{"member": "As on a site of Ga", "HSE06": 6.4, "DD-r²SCAN": 6.4, "r²SCAN": 6.4}, {"member": "Si on a site of Ga", "HSE06": -4.3, "DD-r²SCAN": -4.1, "r²SCAN": -4.3}, {"member": "Sn on a site of Ga", "HSE06": 10.3, "DD-r²SCAN": 10.2, "r²SCAN": 10.2}], "agreement": {"margin": 0.7, "all methods": {"on_each_member's_sign": {"agree": 3, "disagree": 0}, "on_each_pair's_order": {"agree": 3, "disagree": 0}}, "DD-r²SCAN against HSE06": {"on_each_member's_sign": {"agree": 3, "disagree": 0}, "on_each_pair's_order": {"agree": 3, "disagree": 0}, "mean_difference": 0.0333, "mean_absolute_difference_as_percent_of_the_mean_size": 1.4, "mean_absolute_difference_in_changes_between_members_as_percent_of_their_mean_size": 2.1}, "r²SCAN against HSE06": {"on_each_member's_sign": {"agree": 3, "disagree": 0}, "on_each_pair's_order": {"agree": 3, "disagree": 0}, "mean_difference": -0.0333, "mean_absolute_difference_as_percent_of_the_mean_size": 0.5, "mean_absolute_difference_in_changes_between_members_as_percent_of_their_mean_size": 0.7}}}]}